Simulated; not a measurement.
{"film": "amorphous In–Ga–Zn oxide (In:Ga:Zn = 1:4:1)", "defect": "one added O", "series": "Added O atoms in amorphous In–Ga–Zn oxide (In:Ga:Zn = 1:4:1), from site to site", "method": "Plane-wave PAW DFT in our DFT code, at the one k-point (¼, ¼, ¼) and at the film's own fixed lattice. r²SCAN found the structures, with the middle of a smooth cutoff at 330 eV in the searches and then at 540 eV. HSE06, DD-PBE0 and HISS are single points at those structures, at 510 eV. DD-PBE0 has 1/ε∞ = 0.294 of exact exchange, by the film's calculated ε∞, and HISS is a double range-separated hybrid. An even number of electrons was relaxed without spin, and then tested for a lower magnetic state in r²SCAN, but in the hybrids only at a peroxide's saddles with a narrow gap. \"HSE06, relaxed\" is no single point, but has each structure converged again in HSE06. At each charge DFT relaxed starting structures about the site. Where a first round of those gave a form of the wanted sort, with an even number of electrons, a learned potential proposed more. The lowest form of that sort was taken, which needn't be the lowest in the cell. Where hops were searched, it then settled, step by step, into any lower minimum that it reaches with its charge kept, either over less than 0.2 eV or, if that minimum is no hop away, by a way no higher than its lowest hop. The film wasn't annealed about it. At −2 the added O is an oxide ion like the rest, and is taken to be the one that is left over when all O are matched to the perfect film's sites by the least movement. At 0 two O are bonded, as a peroxide. The first starts lay within about 3.5 Å of the chosen O, and were followed wherever they relaxed to. The charge −1, which has one hole within 4.2 Å of the added O, was searched from their forms. A single hole counts as trapped if two atoms have at least 0.45 of its spin in r²SCAN, by Hirshfeld's moments. r²SCAN tends to spread a hole, and to distort the film too little about it. It may find none where a hybrid would, and the hybrids' single points may bind one too weakly. That, or a missed form, would make the correlation energy U too low. So a hole was also relaxed in HSE06 directly, with the metals pushed back from one O near the defect, and the spin set there. It began from r²SCAN's lowest minimum, or from the form with no hole, and r²SCAN's starts may include its result. In \"HSE06, relaxed\", levels and comparisons between sites take the lower of the two forms, unless that hole went over 4.2 Å away. Where it's over 0.1 eV the lower, those comparisons leave out the other methods' values that involve this charge, as a film's means always do. They leave out those values in every method where HSE06's hole didn't stay at the defect, and r²SCAN's lies over 0.2 eV above one that spread or went elsewhere. A hop moves the defect by over 1.5 Å, or changes which anions are bonded to each other. It keeps its charge all the way, and in r²SCAN has a barrier back of at least 0.15 eV. Ways on which the charge leaves for a band weren't aimed at, and don't count. An oxide ion often moves by pushing on the next, so any O within 3 Å of it may make that move. But where the spare's own place moves no more than 1.5 Å, it's called a rearrangement, and isn't ranked among the ion's hops. A peroxide's paths were searched without spin, so a lower one on which its two holes part would be missed. A hop's barrier is r²SCAN's highest saddle over the start, with no zero-point energy or correction for images. Where it has several, those within 0.1 eV of that one were tested too, and some lower ones, as where its prefactor is large. So was every saddle at which a peroxide's bond is over 1.6 Å long, or shared with a third O, as the hybrids raise those. Its rate adds the waiting time over any of them that lengthens the wait by a quarter or more in some method. An untested one may still be the slowest. A rate is along that one way, and counts no time in any minimum but the start. A hop's end may fall further. A single hop may be undone, so these aren't the activation energies of diffusion. Climbing-image nudged elastic bands (NEBs) ran towards the likeliest neighbouring minima. A saddle was sought at each hump, and any that converged was relaxed down both sides, until saddles, or NEBs with no hump, joined the two ends, or a few rounds had run. The lowest hops found are given, with each sort of end in turn. Rates are from harmonic transition-state theory with quantum modes and no thermal expansion, times Skodje and Truhlar's tunnelling factor for a parabolic barrier. A prefactor is one saddle's rate divided by exp(−barrier/kT), so it includes the zero-point energy, which the barrier leaves out. Every method's rate has r²SCAN's prefactor, in which any other mode within 15 cm⁻¹ of zero counts as 15. The modes are the whole cell's, at the lower cutoff. Structures and charges are r²SCAN's. A way that was still unjoined after a few rounds of NEBs was dropped, unless those put it under every joined hop, in which case more were run. In, Ga and Zn count as bonded to O, F or N within 2.65, 2.35 and 2.5 Å, and to Cl within 0.35 more. Two anions are bonded within 2.1 Å, or 2.3 with Cl. A metal's count of O leaves out an added O₂. Its bond to O is broken or made if it passes that length by 0.15 Å on both sides.", "film's_making": "The film is modelled by 8 cubic, periodic and stoichiometric cells of 174 atoms, with no surface and no hydrogen of their own. A learned potential cooled each from a melt, at 10 K/ps from 1,900 to 700 K, at no pressure. r²SCAN relaxed the cells to zero pressure, though a cube keeps a shear stress of about 1 GPa, and aged them: it put a vacancy (neutral, and +2) or a proton at each O, or a hydride beside each metal atom, relaxed, undid that and relaxed again, and kept any form that was over 0.04 eV lower with no O–O or metal–metal bond. A wider search can still find lower ones. A sputtered or ALD film isn't made so, and its structure may differ.", "known_errors": "At 14 sites of seven such defects in two compositions, r²SCAN's search was repeated with about twice the starts and paths. Two, of F and Cl in an O's place, found lower starts and hadn't ended. Of the others' 14 lowest barriers, eight stayed within 0.05 eV, and six fell, by 3 to 23%, so a lower hop is often missed. Converged again in cells four times as large, in r²SCAN at the lower cutoff, 13 barriers moved by 0.06 eV (root mean square; 4% of their mean), and one of them by about 20%. Another, which moves 26 atoms, didn't converge there. At the same structures, 94 r²SCAN barriers, none of them O₂'s, differed in VASP by 0.05 eV (root mean square; 4% of their mean), and the oxide ion's by 9%. Against the RPA at the same structures, 131 barriers of F, Cl, N₂ and the oxide ion differed by 8% in r²SCAN, 4% in HSE06, 5% in DD-PBE0 and 14% in HISS (root mean squares, over their mean of 1.3 eV). But 31 of a peroxide were on average 5% under the RPA's in r²SCAN, and 28% over it in HSE06, 33% in DD-PBE0 and 55% in HISS. These defects' prefactors weren't tested, and nor was the harmonic approximation.", "lab_check": "We know of no measured barrier or rate that is surely this defect's, so these values are unchecked.", "cell": {"atoms": "In12 Ga48 Zn12 O102", "side_Å": 12.8, "film's_density_g/cm³": 5.53}, "site": "cell 8, site 91, an O that was chosen at random, apart from its cell's others", "charges": [{"charge": "−2", "start": {"it_is": "an oxide ion", "its_anions": [{"atom": "O", "its_metals_(and_how_many_O_each_has)": "In at 2.12 Å (5 O), In at 2.15 Å (6 O), In at 2.21 Å (6 O)", "Bader_charge_e": -1.31}]}, "other_charges'_lowest_forms,_with_electrons_at_the_conduction_edge": {"0": {"away_Å": 7.4, "over_this_start,_with_that_move_but_no_barrier_eV": {"r²SCAN": 2.59, "HSE06": 3.0, "DD-PBE0": 4.0, "HISS": 4.01, "HSE06, relaxed": 3.02}}, "−1": {"away_Å": 0.3, "over_this_start,_with_that_move_but_no_barrier_eV": {"r²SCAN": 1.32, "HSE06": 1.67, "DD-PBE0": 2.14, "HISS": 2.07, "HSE06, relaxed": 1.68}}}, "search": "22 relaxations at neighbouring places, 17 NEBs and 21 saddles, some of which may be the same", "hops": [{"hop": "the spare oxide ion moves on", "the_spare's_place_moves,_whichever_O_takes_it,_by_Å": 1.7, "saddles_on_the_way": 1, "film's_change": {"furthest_move": "O by 1.70 Å", "move_over_0.5_Å": "5 O, 2 Ga and 1 In", "bonds_broken": "2 In–O and 2 Ga–O", "bonds_made": "2 In–O, 5 Ga–O and 1 Zn–O"}, "saddle": {"its_unstable_mode_moves_most": "O", "moving_O's_metals": "Ga at 1.93 Å (5 O), In at 2.04 Å (6 O)", "atoms_within_3.5_Å_of_the_moving_O_xyz": "O 0.00 0.00 0.00; Ga 0.18 -1.82 0.61; In -1.89 -0.09 -0.77; O 1.99 -1.37 0.81; O 2.14 1.25 -0.75; Ga 1.86 -0.32 -1.78; O -1.11 -2.25 -0.82; In 2.32 0.65 1.27; Ga 0.67 2.30 -1.30; O -1.05 1.65 -1.93; O -0.69 -1.57 2.22; In -1.26 0.42 2.63; O -2.70 0.51 1.16; O 0.79 0.77 2.87; O 1.34 -2.10 -2.16; O 0.94 0.42 -3.23", "imaginary_wavenumber_cm⁻¹": 107}, "end": {"it_is": "an oxide ion", "its_anions": [{"atom": "O", "its_metals_(and_how_many_O_each_has)": "Ga at 1.93 Å (5 O), Ga at 1.99 Å (5 O), In at 2.08 Å (6 O)", "Bader_charge_e": -1.31}]}, "end_over_the_start_eV": {"r²SCAN": 0.62, "HSE06": 0.73, "DD-PBE0": 0.79, "HISS": 1.02, "HSE06, relaxed": 0.73}, "barrier_eV": {"r²SCAN": 0.81, "HSE06": 0.93, "DD-PBE0": 0.99, "HISS": 1.23, "HSE06, relaxed": 0.92}, "barrier's_range_across_methods": {"eV": 0.42, "percent_of_their_mean": 43}, "repeats": [{"method": "r²SCAN in VASP 6.6.1, with its usual PAW potentials (In_d, Ga_d, Zn and O), at 600 eV and at the same k-point and structures. Where a filled level lies within 0.5 eV of the conduction edge, the lower of a singlet and a triplet is taken. A charged cell's PBEsol start warns of BRMIX, as it begins from neutral atoms.", "barrier_eV": 0.71}], "zero-point_change_eV": -0.06, "rates": {"100 °C": {"prefactor_THz": 59.0, "log10_of_the_rate_per_second": {"r²SCAN": 2.8, "HSE06": 1.2, "DD-PBE0": 0.4, "HISS": -2.9, "HSE06, relaxed": 1.3}, "range_in_decades": 5.7}, "250 °C": {"prefactor_THz": 45.0, "log10_of_the_rate_per_second": {"r²SCAN": 5.8, "HSE06": 4.7, "DD-PBE0": 4.1, "HISS": 1.8, "HSE06, relaxed": 4.8}, "range_in_decades": 4.0}, "400 °C": {"prefactor_THz": 39.0, "log10_of_the_rate_per_second": {"r²SCAN": 7.5, "HSE06": 6.6, "DD-PBE0": 6.2, "HISS": 4.4, "HSE06, relaxed": 6.7}, "range_in_decades": 3.1}}}, {"hop": "the spare oxide ion moves on", "the_spare's_place_moves,_whichever_O_takes_it,_by_Å": 4.34, "saddles_on_the_way": 3, "film's_change": {"furthest_move": "O by 2.29 Å", "move_over_0.5_Å": "7 O and 2 Ga", "bonds_broken": "2 In–O, 3 Ga–O and 1 Zn–O", "bonds_made": "1 In–O, 5 Ga–O and 2 Zn–O"}, "saddle": {"its_unstable_mode_moves_most": "O", "moving_O's_metals": "In at 1.97 Å (4 O), In at 2.05 Å (6 O)", "atoms_within_3.5_Å_of_the_moving_O_xyz": "O 0.00 0.00 0.00; In 0.00 -1.06 -1.66; In 0.43 -0.83 1.83; Ga -2.58 -0.17 1.27; O -0.18 1.12 2.70; O -1.57 -1.54 1.93; O -2.72 1.32 0.20; O 0.82 0.44 -2.96; O 1.08 -2.75 1.12; O -1.89 -2.01 -1.80; O 2.61 -0.46 1.99; O -0.27 3.37 0.52; Ga 0.51 2.67 2.08; O 2.17 2.47 -1.09", "imaginary_wavenumber_cm⁻¹": 82}, "end": {"it_is": "an oxide ion", "its_anions": [{"atom": "O", "its_metals_(and_how_many_O_each_has)": "Zn at 2.00 Å (5 O), Ga at 2.01 Å (6 O), Ga at 2.01 Å (5 O), In at 2.22 Å (6 O)", "Bader_charge_e": -1.33}]}, "end_over_the_start_eV": {"r²SCAN": 0.72, "HSE06": 0.76, "DD-PBE0": 0.81, "HISS": 0.98, "HSE06, relaxed": 0.77}, "barrier_eV": {"r²SCAN": 1.13, "HSE06": 1.13, "DD-PBE0": 1.16, "HISS": 1.29, "HSE06, relaxed": 1.14}, "barrier's_range_across_methods": {"eV": 0.16, "percent_of_their_mean": 14}, "zero-point_change_eV": -0.04, "rates": {"100 °C": {"prefactor_THz": 27.0, "log10_of_the_rate_per_second": {"r²SCAN": -1.8, "HSE06": -1.8, "DD-PBE0": -2.2, "HISS": -3.9, "HSE06, relaxed": -1.9}, "range_in_decades": 2.2}, "250 °C": {"prefactor_THz": 24.0, "log10_of_the_rate_per_second": {"r²SCAN": 2.5, "HSE06": 2.5, "DD-PBE0": 2.2, "HISS": 1.0, "HSE06, relaxed": 2.4}, "range_in_decades": 1.5}, "400 °C": {"prefactor_THz": 22.0, "log10_of_the_rate_per_second": {"r²SCAN": 4.9, "HSE06": 4.9, "DD-PBE0": 4.7, "HISS": 3.7, "HSE06, relaxed": 4.8}, "range_in_decades": 1.2}}}], "barriers_of_the_other_hops_that_were_found,_in_r²SCAN_at_the_lower_cutoff_eV": [1.4, 1.83, 2.02, 2.21], "notes": ["r²SCAN's search also met a minimum 0.42 eV under the start, with the defect 4.0 Å away and 15 of the atoms moved by over 0.5 Å. That may be a gain of the film's own."]}, {"charge": "0", "start": {"it_is": "a peroxide ion", "bonds": ["O–O at 1.497 Å"], "its_anions": [{"atom": "O", "its_metals_(and_how_many_O_each_has)": "Ga at 1.95 Å (5 O), Ga at 2.09 Å (5 O)", "Bader_charge_e": -0.7}, {"atom": "O", "its_metals_(and_how_many_O_each_has)": "Ga at 1.92 Å (5 O), Ga at 1.96 Å (5 O)", "Bader_charge_e": -0.76}]}, "other_charges'_lowest_forms,_with_electrons_at_the_conduction_edge": {"−1": {"away_Å": 7.2, "over_this_start,_with_that_move_but_no_barrier_eV": {"r²SCAN": -1.27, "HSE06": -1.34, "DD-PBE0": -1.86, "HISS": -1.94, "HSE06, relaxed": -1.34}}, "−2": {"away_Å": 7.4, "over_this_start,_with_that_move_but_no_barrier_eV": {"r²SCAN": -2.59, "HSE06": -3.0, "DD-PBE0": -4.0, "HISS": -4.01, "HSE06, relaxed": -3.02}}}, "search": "36 relaxations at neighbouring places, 22 NEBs and 29 saddles, some of which may be the same", "hops": [{"hop": "the O–O bond passes to another pair of O", "saddles_on_the_way": 3, "film's_change": {"furthest_move": "O by 2.10 Å", "move_over_0.5_Å": "3 O and 1 Ga", "bonds_broken": "1 Ga–O", "bonds_made": "1 In–O and 1 Ga–O"}, "saddle": {"its_unstable_mode_moves_most": "O", "bonds": ["O–O at 1.801 Å", "O–O at 1.969 Å"], "its_anions": [{"atom": "O", "its_metals_(and_how_many_O_each_has)": "Ga at 1.89 Å (5 O), Ga at 2.08 Å (5 O), In at 2.14 Å (6 O)", "Bader_charge_e": -1.01}, {"atom": "O", "its_metals_(and_how_many_O_each_has)": "Ga at 1.88 Å (4 O), Ga at 1.95 Å (4 O)", "Bader_charge_e": -1.1}, {"atom": "O", "its_metals_(and_how_many_O_each_has)": "Ga at 1.94 Å (5 O), Ga at 2.34 Å (5 O), In at 2.48 Å (6 O)", "Bader_charge_e": -0.69}], "moving_O's_metals": "Ga at 1.94 Å (5 O), Ga at 2.34 Å (5 O), In at 2.48 Å (6 O)", "atoms_within_3.5_Å_of_the_moving_O_xyz": "O 0.00 0.00 0.00; O 1.74 0.19 0.41; Ga -0.24 1.48 -1.24; O -1.92 0.01 -0.42; Ga 0.98 1.59 1.41; Ga -1.43 -1.73 -0.95; In 1.39 -1.88 0.83; O -0.16 2.55 0.40; O -0.26 -2.77 -0.01; O -0.31 0.46 -2.82; O 1.62 1.97 -1.59; O 2.30 -1.41 -1.43; O 0.31 0.97 2.97; Ga 2.86 0.37 -1.34; Ga -3.08 -0.12 1.14", "imaginary_wavenumber_cm⁻¹": 266}, "end": {"it_is": "a peroxide ion", "bonds": ["O–O at 1.510 Å"], "its_anions": [{"atom": "O", "its_metals_(and_how_many_O_each_has)": "Ga at 1.97 Å (6 O), In at 2.29 Å (6 O)", "Bader_charge_e": -0.7}, {"atom": "O", "its_metals_(and_how_many_O_each_has)": "Ga at 1.92 Å (4 O), Ga at 2.10 Å (5 O), In at 2.25 Å (6 O)", "Bader_charge_e": -0.81}]}, "end_over_the_start_eV": {"r²SCAN": 0.67, "HSE06": 0.74, "DD-PBE0": 0.75, "HISS": 0.79, "HSE06, relaxed": 0.74}, "barrier_eV": {"r²SCAN": 0.87, "HSE06": 1.21, "DD-PBE0": 1.3, "HISS": 1.51, "HSE06, relaxed": 1.22}, "barrier's_range_across_methods": {"eV": 0.63, "percent_of_their_mean": 52}, "repeats": [{"method": "r²SCAN in VASP 6.6.1, with its usual PAW potentials (In_d, Ga_d, Zn and O), at 600 eV and at the same k-point and structures. Where a filled level lies within 0.5 eV of the conduction edge, the lower of a singlet and a triplet is taken. A charged cell's PBEsol start warns of BRMIX, as it begins from neutral atoms.", "barrier_eV": 0.83}], "zero-point_change_eV": -0.04, "rates": {"100 °C": {"prefactor_THz": 10.0, "log10_of_the_rate_per_second": {"r²SCAN": 1.2, "HSE06": -3.3, "DD-PBE0": -4.5, "HISS": -7.3, "HSE06, relaxed": -3.5}, "range_in_decades": 8.5}, "250 °C": {"prefactor_THz": 8.4, "log10_of_the_rate_per_second": {"r²SCAN": 4.5, "HSE06": 1.3, "DD-PBE0": 0.4, "HISS": -1.6, "HSE06, relaxed": 1.2}, "range_in_decades": 6.1}, "400 °C": {"prefactor_THz": 7.6, "log10_of_the_rate_per_second": {"r²SCAN": 6.3, "HSE06": 3.8, "DD-PBE0": 3.2, "HISS": 1.6, "HSE06, relaxed": 3.7}, "range_in_decades": 4.7}}}], "barriers_of_the_other_hops_that_were_found,_in_r²SCAN_at_the_lower_cutoff_eV": [1.07, 1.07, 1.15, 1.27, 1.71, 1.92], "notes": ["r²SCAN's search also met a minimum 0.23 eV under the start, with the defect 3.6 Å away and 5 of the atoms moved by over 0.5 Å.", "In r²SCAN, HSE06, DD-PBE0, HISS and relaxed HSE06, another charge's lowest form lies under the top of every hop that was found, so it may sooner change its charge in a film that has free electrons. Doing so in place may take more."]}], "note_on_the_runs": "A run of rough relaxations has up to four, with the time of all and the steps of the longest.", "run_times": ["rough r²SCAN relaxations of a search, in our DFT code, 15 runs (175 atoms): 597 to 2,041 s each on 4 vCPUs (AMD EPYC, Intel Xeon).", "rough r²SCAN bands, with their saddles and descents, in our DFT code, 39 runs (175 atoms): 201 to 6,743 s each on 4 vCPUs (AMD EPYC, AMD EPYC 9755, Intel Xeon).", "r²SCAN saddle search and single point, in our DFT code, 3 runs (175 atoms): 285 to 467 s each on 8 vCPUs (AMD EPYC, AMD EPYC 9755).", "single points in HSE06, DD-PBE0, HISS, with the search for lower states, in our DFT code, 6 runs (175 atoms): 39 to 67 s each on one H100.", "HSE06 saddle search and single point, in our DFT code, 3 runs (175 atoms): 25 to 33 s each on one H100.", "r²SCAN relaxation and single point, in our DFT code, 3 runs (175 atoms): 168 to 259 s each on 8 vCPUs (AMD EPYC, AMD EPYC 9755).", "HSE06 relaxation and single point, in our DFT code, 3 runs (175 atoms): 21 to 35 s each on one H100.", "the whole cell's rough r²SCAN force constants, by finite differences, in our DFT code, 5 runs (175 atoms): 176 to 222 s each on one H100."]}